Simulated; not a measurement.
{"formula": "Mn8N", "space_group": "P4_2/mnm", "property": "magnetic ground state among collinear orders", "method": {"name": "r²SCAN", "program": "dft", "known_error": "On metals of V to Ni other than oxides and halides in our tests, it told rightly whether a magnet has a net moment or is an antiferromagnet in 82 of 96, made strong magnets' net moments 14% too large on average, and gave moments to 13 of 22 that have no magnetic order. Its competing phases and elements may have used any of our builds. Put on one zero, their energies agreed within 0.13 meV per atom in nine of ten, but about one magnetic run in fifty ended in another state."}, "notes": ["The moments are spins alone, and a site's is that within a sphere whose radius is about 0.4 of its atom's shortest bond.", "A label such as Mn1 counts that element's sites, in the structure's order.", "Plain r²SCAN's moments in the antiferromagnetic metals that we tested were about right where the measured ones are large, but 1 to 2 μB too high where those are about 2 μB or less. Plain r²SCAN also gives moments, small or large, to many metals that have no magnetic order.", "r²SCAN's large moments on Mn made several metals' volumes over 5% too large in our tests."], "caution": "Some of these results are doubtful; see the notes after them.", "values": {"magnetic_order": "antiferromagnetic", "kind_of_order_is_decided_in_this_method": true, "net_moment_μB_per_formula_unit": 0.0, "site_moments_μB": {"Mn1": [2.98, -2.98], "Mn2": [3.51, -3.51], "Mn3": [3.76, -3.76]}, "list_of_orders": [{"order": "the ground state's order (spins opposed in all of the Mn1–Mn3 pairs at 2.55 Å, all of the Mn2–Mn3 pairs at 2.66 Å, all of the Mn3–Mn3 pairs at 2.71 Å, none of the Mn1–Mn1 pairs at 3.76 Å and none of the Mn2–Mn2 pairs at 4.22 Å)", "energy_meV_per_magnetic_atom": -95}, {"order": "spins opposed in all of the Mn1–Mn3 pairs at 2.55 Å, half of the Mn2–Mn3 pairs at 2.66 Å, all of the Mn3–Mn3 pairs at 2.71 Å, none of the Mn1–Mn1 pairs at 3.76 Å and none of the Mn2–Mn2 pairs at 4.22 Å", "energy_meV_per_magnetic_atom": -53}, {"order": "spins opposed in all of the Mn1–Mn3 pairs at 2.55 Å, 3/4 of the Mn2–Mn3 pairs at 2.66 Å, half of the Mn3–Mn3 pairs at 2.71 Å, half of the Mn1–Mn1 pairs at 3.76 Å and none of the Mn2–Mn2 pairs at 4.22 Å", "energy_meV_per_magnetic_atom": -38}, {"order": "spins opposed in all of the Mn1–Mn3 pairs at 2.55 Å, all of the Mn2–Mn3 pairs at 2.66 Å, half of the Mn3–Mn3 pairs at 2.71 Å, all of the Mn1–Mn1 pairs at 3.76 Å and all of the Mn2–Mn2 pairs at 4.22 Å", "energy_meV_per_magnetic_atom": -27}, {"order": "spins opposed in all of the Mn1–Mn3 pairs at 2.55 Å, all of the Mn2–Mn3 pairs at 2.66 Å, none of the Mn3–Mn3 pairs at 2.71 Å, none of the Mn1–Mn1 pairs at 3.76 Å and none of the Mn2–Mn2 pairs at 4.22 Å", "energy_meV_per_magnetic_atom": 0}]}, "structure": {"cell": {"a": 8.969, "c": 3.046}, "sites": [["Mn", "4f", 0.151, 0.151, 0], ["Mn", "4f", 0.3838, 0.3838, 0], ["Mn", "8i", 0.1165, 0.6266, 0], ["N", "2a", 0, 0, 0]], "relaxed_in": "r²SCAN", "starting_structure": "a guess, made by putting other elements into another crystal's structure, and relaxing or resizing it with learned potentials"}, "ground_state": {"method": "r²SCAN", "program": "dft", "energy_above_hull_meV_per_atom": 16}, "notes_on_the_results": {"notes": ["By their coarse meshes of k-points, the list's energies can be several meV off.", "Spins are opposed in all of the Mn1–Mn3 pairs at 2.59 Å and in all of the Mn3–Mn3 pairs at 2.66 Å. The spins form alternating (001) layers, 1.5 Å apart. The pairs that N bridges at over 140° are Mn–N–Mn at 3.83 Å (180°) and 4.24 Å (180°), all parallel.", "This is the lowest state found from 82 collinear starts. The list's distances and energies, per Mn, are from rougher runs with fewer k-points, on the structure relaxed from parallel spins. With the two compared states relaxed and with the full k-points, this state lies 118 meV per Mn below the state that parallel spins led to. Some spins of a parallel start turned over by themselves, so there is no relaxed parallel state to compare with. The list leaves out further states, from −36 up."]}}